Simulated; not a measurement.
{"reaction": "Mo((CH3)3CN)2Cl2 + SiH4 → MoH(SiH3NC(CH3)3)((CH3)3CN)Cl2", "what": "Addition in the gas: the Si–H bond of SiH4 adds across Mo=(CH3)3CN, with H going to Mo.", "abbreviations": {"(CH3)3CN": "tert-butylimido, bound by N"}, "about": "One reaction of two uncharged molecules in the gas. The first is a precursor for atomic layer or chemical vapour deposition, a fragment of one or the product of its earlier exchanges, and the other a co-reactant, etchant, by-product or radical that it may meet. Such reactions run where doses overlap, and are only analogues of those on a surface. The reaction was listed by rule, so the same pair may react faster in another way, and its molecules may never have been made. Each is taken as a monomer, though some, such as BH3 and many of Al's, dimerise. Formulas show which atoms are joined, and no multiple bonds.", "method": {"program": "PySCF 2.15.1, in Gaussian basis sets with density fitting. Elements beyond Kr have scalar-relativistic core potentials, and lighter ones no relativity.", "search": "The learned potential OrbMol-v2 searched each molecule's shapes, conformers and spins. It sought the path from random guesses with the bonds half made, and by drawing the free molecules together, and followed each saddle down on both sides. Isomers of one complex are taken to interconvert freely.", "structures": "The lowest few forms of each molecule and the lowest path's saddles were relaxed in ωB97X-D3(BJ), in def2-TZVP with def2-SVP on C and H. So were that path's intermediates, and the reactants' complex and the deepest one where the potential binds them by over 34 kJ/mol, in one whole spin. That functional also gave the harmonic vibrations (by finite differences), the dipoles, the Mayer bond orders and the Hirshfeld charges, whose free atoms are spherical, spin-restricted Hartree–Fock ones.", "energies": "Single points on those structures in def2-TZVPD, with no counterpoise correction. ωB97M-V is the main method, and each molecule has the spin that is lowest in it. Open shells are unrestricted, and so is a singlet saddle, pair's complex or molecule with a partly filled d shell, where ωB97X-D3(BJ) finds that lower. Those states were tested for stability only in that functional, from which the others start. The d⁰ molecules of Cr, Ru and Os were tested too, unless a doubt says otherwise, but are taken as open shells only where all four functionals prefer that by 8 kJ/mol or more, since exact exchange favours it. Other singlet molecules are restricted and untested. r²SCAN has no exact exchange, and usually puts barriers too low. Spin–orbit coupling is left out, but for the levels of free O, OH and halogen atoms, which are from separate first-order PBE0 runs in our DFT code.", "thermal_terms": "Ideal gases at 1 bar, of rigid rotors with unscaled harmonic vibrations, each in one conformer. The entropy of modes under about 100 cm⁻¹ is damped by Grimme's formula. All the methods share these terms.", "rates": "Transition-state theory from the free reactants over each saddle, with Eckart's tunnelling. That is in series with their meeting, as hard spheres 5 Å across, and with the products' parting, by detailed balance with such a meeting (or for a single product, with its falling apart at kT/h). They're forward rates, in the limit of high pressure, with any complex in a steady state. An error of 10 kJ/mol changes one eightfold at 300 °C. The shared entropies' error can be tenfold too, and isn't in the spread."}, "known_errors": ["Against measurements on small molecules, ωB97M-V missed three of our five marks. Its reaction enthalpies are off by 7 kJ/mol on average (8%) in 27 cases with no transition metal, which passed, and by 20 (24%) in 14 with one, which missed. Its 16 rates of abstraction are off threefold on average, which passed. Its 12 other rates are off twentyfold, and their changes between like cases by 106%, which missed. The worst are its only two of transition metals: Ti(NMe2)4 with NH3 is ten million times too slow, for no known reason, and Fe(CO)4 with H2, which changes spin, 20,000 times too fast. Its 20 activation energies are off by 7 kJ/mol (42%), which missed. In that order CCSD(T), which lacks that Ti case, is off by 6%, 16%, elevenfold, eightfold and 21%. Four more cases have no calculated rate. Nearly all the rates are of silanes and germanes, and none is of Mo, W, Ru, Rh or Ir, nor of an exchange between centres, a silylation, an addition to an oxo or a transfer of O.", "In 47 random cases with a rate, most of them small, a separate search from other random starts gave one over ten times higher in 1 (2%), by 300,000 times, and over ten times lower in 2.", "DFT refines only the potential's lowest saddle for a stage, unless that fails. "], "molecules": {"Mo((CH3)3CN)2Cl2": {"spin": "singlet", "charges_e": ["Mo +0.70"], "dipole_D": 4.98, "symmetry_number": 2}, "SiH4": {"spin": "singlet", "reacting_bonds": ["Si–H 1.48 Å, order 0.96"], "charges_e": ["Si +0.29"], "dipole_D": 0.0, "symmetry_number": 12}, "MoH(SiH3NC(CH3)3)((CH3)3CN)Cl2": {"spin": "singlet", "reacting_bonds": ["Mo–H 1.68 Å, order 0.88", "Si–N 1.76 Å, order 0.92"], "charges_e": ["Mo +0.67", "Si +0.34"], "dipole_D": 5.42, "symmetry_number": 1}}, "the_parted_bond_in_the_product": "Si–H 3.52 Å, order 0.00", "reaction_enthalpy_at_298_K_kJ_mol": {"ωB97M-V": -26.2, "PW6B95-D3(BJ)": -19.4, "PBE0-D3(BJ)": -20.3, "r²SCAN-D4": -13.0, "range": "13.2 kJ/mol, 67% of their mean size", "signs": "agree"}, "of_which_zero_point_kJ_mol": 11.6, "reaction_entropy_at_298_K_J_mol_K": -157.2, "ωB97M-V_reaction_free_energy_at_1_bar_kJ_mol": {"100 °C": 32.5, "200 °C": 48.1, "300 °C": 63.5, "400 °C": 78.7}, "paths": [{"whole_spin": "singlet", "tries": 200, "path": "The lowest found. A lower one may exist.", "stages": [{"saddle_between": "the reactants' complex and the product, by descents on the potential, whose saddle is like this one", "imaginary_mode_cm-1": "244i", "enthalpy_over_the_free_reactants_at_298_K_kJ_mol": {"ωB97M-V": 78.4, "PW6B95-D3(BJ)": 68.1, "PBE0-D3(BJ)": 64.7, "r²SCAN-D4": 67.6, "range": "13.7 kJ/mol, 20% of their mean size", "signs": "agree"}, "of_which_zero_point_kJ_mol": 11.3, "entropy_at_298_K_J_mol_K": -169.3, "parting": ["Si–H 1.66 Å, order 0.49"], "forming": ["Mo–H 1.90 Å, order 0.41", "Si–N 2.01 Å, order 0.57"], "other_bonds_between_the_two": ["Mo–Si 2.82 Å, order 0.22"], "charge_on_the_first_reactants_atoms_e": 0.12, "structure_Å": "Mo 0.00 0.00 0.00; C 0.28 3.30 0.70; H 0.24 4.38 0.92; H 1.04 3.13 -0.07; H 0.57 2.77 1.61; C -1.10 2.85 0.21; C -1.49 3.67 -1.03; H -0.77 3.49 -1.84; H -2.49 3.40 -1.40; H -1.49 4.74 -0.78; C -2.12 3.01 1.34; H -1.84 2.39 2.20; H -2.15 4.07 1.67; H -3.13 2.72 1.02; N -1.05 1.42 -0.18; C 3.55 1.37 1.14; H 4.51 1.31 1.67; H 3.14 2.38 1.25; H 3.72 1.18 0.07; C 2.58 0.32 1.71; C 3.14 -1.10 1.55; H 3.34 -1.31 0.49; H 2.42 -1.84 1.93; H 4.08 -1.20 2.12; C 2.24 0.62 3.18; H 3.15 0.54 3.80; H 1.49 -0.10 3.55; H 1.83 1.63 3.29; N 1.35 0.39 0.96; Cl 1.14 -0.38 -1.96; Cl -0.96 -1.48 1.48; Si -2.51 0.47 -1.18; H -3.47 -0.67 -1.00; H -2.26 0.75 -2.62; H -1.37 -0.73 -1.09; H -3.42 1.57 -0.71"}]}], "rates": {"°C": [100, 200, 300, 400], "log10_rate_constant_cm3_per_molecule_and_s": {"ωB97M-V": [-26.2, -23.7, -22.0, -20.8], "PW6B95-D3(BJ)": [-24.8, -22.6, -21.1, -20.0], "PBE0-D3(BJ)": [-24.3, -22.2, -20.8, -19.8], "r²SCAN-D4": [-24.7, -22.5, -21.1, -20.0], "range": [1.9, 1.5, 1.2, 1.0]}, "ωB97M-V_log10_chance_per_collision": [-16.8, -14.4, -12.7, -11.6], "ωB97M-V_limited_at_300_°C_by": "a saddle", "ωB97M-V_tunnelling_factor_at_the_highest_saddle": [1.0, 1.0, 1.0, 1.0]}, "doubts": ["A single product has to lose its energy in collisions, so at a reactor's low pressure the rate can be far lower, or the product may fall apart in another way."], "run_times": ["search over shapes, conformers and spins, with the learned potential OrbMol-v2, 2 runs (31 to 36 atoms): 95 to 294 s each on 16 vCPUs (AMD EPYC, Intel Xeon).", "ωB97X-D3(BJ) relaxations and vibrations, and single points in four functionals, in PySCF (31 atoms): 3,933 s on 16 vCPUs (AMD EPYC).", "search over shapes, conformers and spins, with the learned potential OrbMol-v2 (5 atoms): 13 s on 4 vCPUs (Intel Xeon).", "ωB97X-D3(BJ) relaxations and vibrations, and single points in four functionals, in PySCF (5 atoms): 24 s on 4 vCPUs (AMD EPYC).", "ωB97X-D3(BJ) relaxations and vibrations, and single points in four functionals, in PySCF (36 atoms): 7,007 s on 32 vCPUs (AMD EPYC).", "search for a reaction's path, with the learned potential OrbMol-v2, 2 runs (36 atoms): 2,374 to 2,785 s each on 16 vCPUs (Intel Xeon).", "ωB97X-D3(BJ) saddle search and vibrations, and single points in four functionals, in PySCF (36 atoms): 3,435 s on 32 vCPUs (AMD EPYC)."]}